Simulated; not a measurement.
{"formula": "K3LuV2O8", "space_group": "P2_1/m", "property": "effective masses", "method": {"name": "r²SCAN without spin–orbit coupling or phonons, as the bare bands' conductivity masses, averaged over each edge's carriers at 300 K", "program": "The DFT code and BoltzTraP2 26.3.1"}, "notes": ["A carrier's mass is the harmonic mean over directions.", "The distance to the next band is the least at one k-point, among the states within 0.1 eV of the edge.", "r²SCAN puts lutetium's filled 4f level too high, so it may form the valence top here or mix into it, where a real crystal's doesn't.", "Values are capped at 50 mₑ. A heavier mass is only rough, and the interpolation's noise can make it far too light.", "Coordinates of k are in the reciprocal axes of the conventional cell.", "The remaining notes are on the crystal's structure and ground state.", "In a chromate or an alkali metal's vanadate, the gap in r²SCAN can be too wide, as four were by 15 to 23% in our tests."], "caution": "Some of these results are doubtful; see the notes after them.", "structure": {"cell": {"a": 7.714, "b": 5.879, "c": 9.778, "beta": 92.08}, "sites": [["K", "2e", 0.0017, 0.25, 0.2938], ["K", "2e", 0.199, 0.25, 0.9309], ["K", "2e", 0.7026, 0.25, 0.5761], ["Lu", "2e", 0.4776, 0.25, 0.236], ["V", "2e", 0.2646, 0.25, 0.6005], ["V", "2e", 0.716, 0.25, 0.9226], ["O", "2e", 0.0486, 0.25, 0.5862], ["O", "2e", 0.3515, 0.25, 0.4404], ["O", "2e", 0.538, 0.25, 0.0213], ["O", "2e", 0.8889, 0.25, 0.0297], ["O", "4f", 0.282, 0.5106, 0.1812], ["O", "4f", 0.3316, 0.0081, 0.6883]], "relaxed_in": "r²SCAN", "starting_structure": "a guess, made by putting other elements into another crystal's structure, and relaxing or resizing it with learned potentials"}, "values": {"electron_mass_mₑ": 4.2, "electron_masses_by_direction_mₑ": {"along b": 2.1, "along c": 4.7, "normal to the bc plane": 41}, "electron_density_of_states_mass_mₑ": 5.6, "effective_density_of_conduction_states_at_300_K_per_cm3": 3.4e+20, "conduction_bottom_at": "zone-boundary point k = (0.5, 0, 0)", "distance_to_the_next_conduction_band_eV": 0.02, "hole_mass_mₑ": 15, "hole_masses_by_direction_mₑ": {"along b": 9.0, "at 33° from the normal to the bc plane": 13, "at 33° from c": "over 50"}, "hole_density_of_states_mass_mₑ": 14, "effective_density_of_valence_states_at_300_K_per_cm3": 1.3e+21, "valence_top_at": "Γ", "distance_to_the_next_valence_band_eV": 0.0}, "ground_state": {"method": "r²SCAN", "program": "dft", "energy_above_hull_meV_per_atom": 0, "magnetic_order": "none"}, "notes_on_the_results": {"notes": ["The conduction band comes within 0.02 eV of its bottom at Γ too.", "Holes, whose edge lies at Γ: 8.97 mₑ along b, 13.2 at 33° from the normal to the bc plane and 63 at 33° from c, with a harmonic mean of 14.8. Their density-of-states mass, with all bands and valleys, is 13.9 mₑ. At the edge's own wavevector, the next band lies 0.05 eV lower. Among the states within 0.1 eV of the edge, that vertical distance falls to zero.", "HSE06 puts the valence top at zone-boundary point k = (0.5, 0, 0), so the holes' masses may differ from these.", "With spin–orbit coupling the valence top is at a point near k = (0.15, 0.29, −0.23), so the holes' masses may differ from these."], "on_the_method": {"known_error": "We have no test on bands as narrow as its electrons' and holes', whose masses depend strongly on the functional, and whose real carriers often hop as small polarons."}}, "run_times": {"this_property": ["r²SCAN single point with band energies, 5 runs (28 atoms, 24 k-points): from 26 s (bands at 39 k-points) to 1.8 min (bands at 320 k-points) on 16 vCPUs, summing to 7.0 min.", "r²SCAN single point with band energies (28 atoms, 24 k-points, bands at 1 k-point): 38 s on 4 vCPUs (Intel Xeon).", "BoltzTraP2, band interpolation and Boltzmann transport (28 atoms, 17 bands, 490 irreducible k-points): 7 s on 4 vCPUs (Intel Xeon).", "Together these used 1.9 vCPU-hours."]}}